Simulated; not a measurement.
{"material": "P-31m SrSb₂O₆(10-11) on R-3m MgAl₂Se₄(0001)", "family": "junctions of semiconductors and insulators", "design": {"substrate": "MgAl2Se4", "film": "SrSb2O6", "fit": 1}, "method": "One abrupt interface between two stoichiometric slabs in vacuum, at 0 K, with the film strained to the substrate. Indices are on the axes of each space group's standard setting. Each crystal was relaxed beforehand in r²SCAN+rVV10 in VASP. The learned potential PET-MAD ranked its faces and endings, and with D3 chose the arrangement, and but for magnetic metals and some other magnets set the film's thinning and inner displacements and each slab's far face, which DFT holds as they are. r²SCAN+rVV10 in our DFT code (PAW, 480 eV, dipole correction) relaxed up to 6 Å on each side of the interface, and the same atoms of each slab alone, for up to three pairs of endings. The values are those of the pair with the highest work of separation less the cost of its two cuts, which is the potential's less what the bare slabs gain in DFT. Band edges are those of the unstrained bulk crystals in HSE06, plus any spin–orbit shift from r²SCAN in VASP, lined up by the atoms' potentials in each slab's middle, and followed to the interface along any field there.", "check_against_measurements": {"summary": "The valence offsets were compared with published measurements on 103 pairs, whatever face was measured, and the conduction offsets on 40, many of them derived from measured gaps. They were 0.91 and 0.93 eV off (root mean square). Half of the valence offsets were within 0.38 eV, but 19 missed by over 1 eV, and the worst by 3.9 eV. Sorted afterwards, those with a face that is said to be made neutral by a partly filled plane, or with a warning of a field, did no better than predicting no change, and those with a gap of over 6 eV were about 1.2 eV off. The work and the dipole are unchecked. About a fifth of the library was added after this comparison: most of its magnets, ordered alloys and semimetals, every crystal of over 24 atoms, and those with Pr, Nd or a noble gas.", "properties": {"valence offset": {"bar": "missed, with a mean error in a change of 0.92 eV, against a bar of 0.35 and 1.76 for predicting no change", "least_change_taken_as_resolved": "0.95 eV"}, "conduction offset": {"bar": "missed, with a mean error in a change of 0.70 eV, against a bar of 0.35 and 1.42 for predicting no change", "least_change_taken_as_resolved": "0.95 eV"}}}, "known_limit": "Our DFT code often warns that a k-mesh, which is shifted off Γ, lacks the crystal's symmetry. For 107 bulk crystals with that warning, the HSE06 gaps were within 0.1 eV of VASP's. Its effect on the slabs is untested.", "warnings": ["Nothing tests how far the two crystals would react in time, or whether this interface could be grown. Other faces, endings or oxygen contents can give very different values."], "substrate": {"formula": "MgAl2Se4", "space_group": "R-3m", "lattice_lengths_A": [3.874, 3.874, 38.571], "face": "(0001)", "cells_in_the_ending": 1, "outer_planes_before_relaxing": "Se, Al at 1.1 Å", "on_the_relaxed_bare_face": "each element's outermost atom lies at a depth of 0.0 Å for Se, 1.1 Å for Al and 4.8 Å for Mg", "hse06_gap_eV": 1.96, "r2scan_rvv10_gap_without_spin_orbit_coupling_eV": 1.75, "spin_orbit_coupling_included": true, "bare_ionisation_energy_eV": 5.38, "bare_electron_affinity_eV": 3.42}, "film": {"formula": "SrSb2O6", "space_group": "P-31m", "lattice_lengths_A": [5.286, 5.286, 5.347], "face": "(10-11)", "cells_in_the_ending": 1, "outer_planes_before_relaxing": "O₂, SbO at 0.7 Å, SrO at 1.3 Å, Sb at 1.7 Å", "on_the_relaxed_bare_face": "each element's outermost atom lies at a depth of 0.0 Å for O, 0.7 Å for Sb and 1.0 Å for Sr", "note": "The lattice lengths are the unstrained crystal's, and the bare levels the strained film's.", "hse06_gap_eV": 4.86, "r2scan_rvv10_gap_without_spin_orbit_coupling_eV": 3.7, "spin_orbit_coupling_included": true, "bare_ionisation_energy_eV": 8.91, "bare_electron_affinity_eV": 4.05}, "fit": "3 cells of SrSb₂O₆(10-11) on 8 of MgAl₂Se₄(0001), with [1-10-1] along [41-50], in 104.0 Å² and 274 atoms; the film is strained by −2.3% and −4.7% in the plane and +3.5% along its normal", "values": {"valence_offset_eV": -3.06, "conduction_offset_eV": -0.17, "work_of_separation_J_per_m2": 0.3, "shortest_distance_across_A": 3.04, "interface_dipole_eV": 0.46, "alignment": "staggered (type II), with the lower conduction edge in SrSb₂O₆ and the higher valence edge in MgAl₂Se₄"}, "standard_errors": {}, "definitions": {"valence_offset_eV": "The film's valence edge less the substrate's.", "conduction_offset_eV": "The film's conduction edge less the substrate's.", "work_of_separation_J_per_m2": "The energy to part the interface into two relaxed slabs, with the film still strained.", "shortest_distance_across_A": "The shortest distance between an atom of the substrate and one of the film.", "interface_dipole_eV": "How far joining raises the film's levels against the substrate's, from where a common vacuum level puts them."}, "search": ["the learned potential PET-MAD, with D3's dispersion, relaxed 32 placings, and has a work of separation of 0.33 J/m² for this one", "MgAl₂Se₄ ends, before relaxing and in one cell of its face, in Se, Al at 1.1 Å", "SrSb₂O₆ ends, before relaxing and in one cell of its face, in O₂, SbO at 0.7 Å, SrO at 1.3 Å, Sb at 1.7 Å"], "other_endings": [], "bonding": "shortest distance across 3.04 Å (O–Se, the film's atom first); contacts within 1.17 times their covalent radii and 0.7 Å of both atoms' shortest: Sr–Se 1.0 per nm² at 3.53 Å", "structure": {"cell_A": [[-1.937, 10.065, 0.0], [-9.685, -3.355, 0.0], [0.0, 0.0, 60.48]], "symbols": "Se Al Se Mg Se Al Se Se Al Se Mg Se Al Se Se Al Se Mg Se Al Se Se Al Se Mg Se Al Se Se Al Se Mg Se Al Se Se Al Se Mg Se Al Se Se Al Se Mg Se Al Se Se Al Se Mg Se Al Se Se Al Se Mg Se Al Se Se Al Se Mg Se Al Se Se Al Se Mg Se Al Se Se Al Se Mg Se Al Se Se Al Se Mg Se Al Se Se Al Se Mg Se Al Se Se Al Se Mg Se Al Se Se Al Se Mg Se Al Se O O Sb O Sr O Sb O O O O Sb O Sr O Sb O O O O Sb O Sr O Sb O O O O Sb O Sr O Sb O O O O Sb O Sr O Sb O O O O Sb O Sr O Sb O O O O Sb O Sr O Sb O O O O Sb O Sr O Sb O O O O Sb O Sr O Sb O O O O Sb O Sr O Sb O O O O Sb O Sr O Sb O O O O Sb O Sr O Sb O O O O Sb O Sr O Sb O O O O Sb O Sr O Sb O O O O Sb O Sr O Sb O O O O Sb O Sr O Sb O O O O Sb O Sr O Sb O O O O Sb O Sr O Sb O O", "substrate_atoms": 112, "positions_from_the_learned_potential_A": [[-5.81, 1.1, 7.7], [-7.75, 2.22, 8.76], [-7.75, 2.24, 11.04], [-5.81, 1.12, 12.47], [-5.81, 3.36, 13.91], [-7.75, 0.0, 16.19], [-5.81, 1.12, 17.24], [-5.81, 3.36, 20.56], [-5.81, 1.12, 21.61], [-5.81, 1.12, 23.9], [-7.75, 0.0, 25.33], [-7.76, 2.24, 26.7], [-7.79, 2.23, 28.98], [-7.78, 0.03, 29.99], [-7.74, 4.46, 7.7], [-9.68, 5.58, 8.76], [-9.68, 5.59, 11.04], [-7.75, 4.47, 12.47], [-7.75, 6.71, 13.91], [-9.69, 3.36, 16.19], [-7.75, 4.47, 17.24], [-7.75, 6.71, 20.56], [-7.75, 4.47, 21.61], [-7.75, 4.47, 23.9], [-9.69, 3.36, 25.33], [-9.68, 5.59, 26.8], [-9.71, 5.6, 29.1], [-9.69, 3.32, 30.1], [-1.93, 1.1, 7.7], [-3.87, 2.22, 8.76], [-3.87, 2.24, 11.04], [-1.94, 1.12, 12.47], [-1.94, 3.36, 13.91], [-3.87, 0.0, 16.19], [-1.94, 1.12, 17.24], [-1.94, 3.36, 20.56], [-1.94, 1.12, 21.61], [-1.94, 1.12, 23.9], [-3.87, 0.0, 25.33], [-3.87, 2.23, 26.72], [-3.87, 2.23, 29.0], [-3.9, 0.03, 30.09], [-3.87, 4.46, 7.7], [-5.81, 5.58, 8.76], [-5.81, 5.59, 11.04], [-3.87, 4.47, 12.47], [-3.87, 6.71, 13.91], [-5.81, 3.36, 16.19], [-3.87, 4.47, 17.24], [-3.87, 6.71, 20.56], [-3.87, 4.47, 21.61], [-3.87, 4.47, 23.9], [-5.81, 3.36, 25.33], [-5.81, 5.59, 26.78], [-5.83, 5.57, 29.07], [-5.84, 3.29, 30.0], [-5.81, 7.81, 7.7], [-5.81, -1.13, 8.76], [-5.81, -1.12, 11.04], [-5.81, 7.83, 12.47], [-3.87, -0.0, 13.91], [-7.75, 6.71, 16.19], [-5.81, 7.83, 17.24], [-3.87, -0.0, 20.56], [-5.81, 7.83, 21.61], [-5.81, 7.83, 23.9], [-7.75, 6.71, 25.33], [-5.8, -1.13, 26.75], [-5.83, -1.08, 29.04], [-7.74, 6.73, 30.11], [-7.74, -2.25, 7.7], [-9.68, -1.13, 8.76], [-9.68, -1.12, 11.04], [-7.75, -2.24, 12.47], [-7.75, -0.0, 13.91], [-0.0, 0.0, 16.19], [-7.75, -2.24, 17.24], [-7.75, -0.0, 20.56], [-7.75, -2.24, 21.61], [-7.75, -2.24, 23.9], [0.0, 0.0, 25.33], [-9.69, -1.12, 26.74], [-9.72, -1.1, 29.03], [-9.69, -3.3, 30.12], [-9.68, 1.1, 7.7], [-1.93, 5.58, 8.76], [-1.94, 5.59, 11.04], [-9.69, 1.12, 12.47], [-9.69, 3.36, 13.91], [-1.94, 3.36, 16.19], [-9.69, 1.12, 17.24], [-9.69, 3.36, 20.56], [-9.69, 1.12, 21.61], [-9.69, 1.12, 23.9], [-1.94, 3.36, 25.33], [-1.94, 5.59, 26.76], [-1.94, 5.55, 29.05], [-1.97, 3.34, 30.09], [-1.93, 7.81, 7.7], [-3.87, 8.93, 8.76], [-3.87, 8.95, 11.04], [-1.94, 7.83, 12.47], [-1.94, 10.07, 13.91], [-3.87, 6.71, 16.19], [-1.94, 7.83, 17.24], [-1.94, 10.07, 20.56], [-1.94, 7.83, 21.61], [-1.94, 7.83, 23.9], [-3.87, 6.71, 25.33], [-3.87, 8.94, 26.8], [-3.89, 8.97, 29.1], [-3.86, 6.69, 30.1], [-10.11, 6.84, 52.72], [-7.17, 6.36, 52.78], [-1.29, 6.44, 52.07], [-2.26, 8.19, 52.05], [-4.67, 8.54, 51.74], [-9.61, 4.29, 51.28], [-10.67, 5.96, 51.05], [-0.37, 0.66, 50.59], [-9.03, 6.86, 50.34], [-2.46, -0.83, 49.25], [-11.18, 5.38, 49.2], [-0.82, 0.11, 48.71], [-6.31, 7.39, 48.35], [-1.55, 6.58, 47.99], [-3.93, 6.74, 47.81], [-4.89, 8.43, 47.47], [-8.72, 5.41, 46.98], [-3.22, 9.35, 46.94], [-10.78, 3.97, 45.63], [-5.27, 7.91, 45.59], [-9.11, 4.89, 45.09], [-10.07, 6.58, 44.76], [-0.8, 0.1, 44.48], [-7.68, 5.92, 44.21], [-1.53, 6.5, 43.87], [-2.79, 7.94, 43.38], [-9.55, 4.05, 43.34], [-4.84, 6.51, 42.03], [-1.92, 5.98, 41.99], [-3.17, 7.42, 41.49], [-4.13, 9.12, 41.16], [-9.07, 4.88, 40.88], [-1.74, 8.46, 40.61], [-0.76, 0.09, 40.27], [-6.54, 7.13, 39.77], [-3.61, 6.59, 39.74], [-8.59, 5.69, 38.43], [-3.09, 9.63, 38.39], [-9.5, 2.13, 37.89], [-10.47, 3.83, 37.59], [-3.15, 7.34, 37.38], [-5.5, 7.65, 37.01], [-9.07, 4.87, 36.66], [-10.35, 6.29, 36.16], [-7.43, 5.82, 36.11], [-2.82, 8.15, 34.97], [-9.53, 4.29, 34.8], [-10.86, 5.69, 34.32], [-4.79, 6.26, 34.02], [-9.72, 2.05, 33.62], [-9.56, 6.8, 33.3], [-3.42, 7.43, 33.22], [-4.59, 8.7, 32.53], [-1.67, 8.15, 32.62], [-5.6, 1.24, 52.72], [-2.66, 0.77, 52.78], [-8.39, 7.56, 52.07], [-7.43, -0.76, 52.05], [-9.83, -0.41, 51.74], [-5.09, -1.3, 51.28], [-6.15, 0.36, 51.05], [-7.48, 1.77, 50.59], [-4.51, 1.27, 50.34], [-9.57, 0.28, 49.25], [-6.66, -0.21, 49.2], [-7.92, 1.23, 48.71], [-1.79, 1.79, 48.35], [-8.66, 7.7, 47.99], [-9.09, -2.21, 47.81], [-10.05, -0.51, 47.47], [-4.2, -0.18, 46.98], [-8.38, 0.4, 46.94], [-6.26, -1.62, 45.63], [-0.75, 2.32, 45.59], [-4.59, -0.7, 45.09], [-5.55, 0.99, 44.76], [-7.9, 1.22, 44.48], [-3.16, 0.33, 44.21], [-8.64, 7.62, 43.87], [-7.95, -1.0, 43.38], [-5.03, -1.54, 43.34], [-0.32, 0.92, 42.03], [-9.02, 7.09, 41.99], [-8.34, -1.52, 41.49], [-9.3, 0.17, 41.16], [-4.55, -0.72, 40.88], [-6.9, -0.49, 40.61], [-7.87, 1.21, 40.27], [-2.02, 1.54, 39.77], [-8.78, -2.36, 39.74], [-4.07, 0.1, 38.43], [-8.25, 0.68, 38.39], [-6.92, 6.61, 37.89], [-5.95, -1.76, 37.57], [-8.33, -1.62, 37.39], [-0.98, 2.06, 37.0], [-4.54, -0.73, 36.67], [-5.79, 0.72, 36.16], [-2.88, 0.21, 36.13], [-7.91, -0.79, 35.03], [-4.92, -1.24, 34.78], [-6.29, 0.14, 34.32], [-0.27, 0.67, 34.06], [-7.16, 6.54, 33.65], [-5.02, 1.27, 33.29], [-8.55, -1.51, 33.32], [-9.71, -0.26, 32.56], [-6.77, -0.86, 32.69], [-3.01, 5.72, 52.72], [-9.76, 1.89, 52.78], [-3.88, 1.97, 52.07], [-4.85, 3.71, 52.05], [-7.25, 4.07, 51.74], [-2.51, 3.17, 51.28], [-3.56, 4.84, 51.05], [-4.89, 6.25, 50.59], [-1.93, 5.74, 50.34], [-6.98, 4.76, 49.25], [-4.08, 4.26, 49.2], [-5.34, 5.7, 48.71], [-8.9, 2.91, 48.35], [-4.14, 2.11, 47.99], [-6.51, 2.27, 47.81], [-7.47, 3.96, 47.47], [-1.62, 4.29, 46.98], [-5.8, 4.87, 46.94], [-3.67, 2.86, 45.63], [-7.86, 3.44, 45.59], [-2.0, 3.77, 45.09], [-2.96, 5.46, 44.76], [-5.32, 5.69, 44.48], [-10.26, 1.45, 44.21], [-4.12, 2.02, 43.87], [-5.37, 3.47, 43.38], [-2.45, 2.94, 43.34], [-7.42, 2.04, 42.03], [-4.5, 1.5, 41.99], [-5.75, 2.95, 41.49], [-6.71, 4.65, 41.16], [-1.96, 3.76, 40.88], [-4.32, 3.99, 40.61], [-5.28, 5.68, 40.27], [-9.12, 2.65, 39.77], [-6.2, 2.12, 39.74], [-1.49, 4.58, 38.43], [-5.67, 5.16, 38.39], [-2.4, 1.02, 37.89], [-3.37, 2.71, 37.57], [-5.74, 2.87, 37.39], [-8.09, 3.18, 37.0], [-1.96, 3.75, 36.66], [-3.22, 5.19, 36.15], [-10.0, 1.34, 36.11], [-5.37, 3.68, 35.01], [-2.4, 3.18, 34.78], [-3.73, 4.59, 34.32], [-7.37, 1.77, 34.03], [-2.65, 0.85, 33.7], [-2.43, 5.69, 33.29], [-6.01, 3.01, 33.27], [-7.27, 4.24, 32.64], [-4.29, 3.75, 32.62]], "relaxed_positions_A": [[-5.81, 1.1, 7.7], [-7.75, 2.22, 8.76], [-7.75, 2.24, 11.04], [-5.81, 1.12, 12.47], [-5.81, 3.36, 13.91], [-7.75, 0.0, 16.19], [-5.81, 1.12, 17.24], [-5.81, 3.36, 20.56], [-5.81, 1.12, 21.61], [-5.81, 1.12, 23.9], [-7.75, 0.0, 25.33], [-7.76, 2.25, 26.71], [-7.79, 2.23, 28.98], [-7.77, 0.03, 30.02], [-7.74, 4.46, 7.7], [-9.68, 5.58, 8.76], [-9.68, 5.59, 11.04], [-7.75, 4.47, 12.47], [-7.75, 6.71, 13.91], [-9.69, 3.36, 16.19], [-7.75, 4.47, 17.24], [-7.75, 6.71, 20.56], [-7.75, 4.47, 21.61], [-7.75, 4.47, 23.9], [-9.69, 3.36, 25.33], [-9.68, 5.59, 26.82], [-9.71, 5.6, 29.11], [-9.69, 3.32, 30.12], [-1.93, 1.1, 7.7], [-3.87, 2.22, 8.76], [-3.87, 2.24, 11.04], [-1.94, 1.12, 12.47], [-1.94, 3.36, 13.91], [-3.87, 0.0, 16.19], [-1.94, 1.12, 17.24], [-1.94, 3.36, 20.56], [-1.94, 1.12, 21.61], [-1.94, 1.12, 23.9], [-3.87, 0.0, 25.33], [-3.87, 2.24, 26.72], [-3.87, 2.23, 29.0], [-3.9, 0.04, 30.11], [-3.87, 4.46, 7.7], [-5.81, 5.58, 8.76], [-5.81, 5.59, 11.04], [-3.87, 4.47, 12.47], [-3.87, 6.71, 13.91], [-5.81, 3.36, 16.19], [-3.87, 4.47, 17.24], [-3.87, 6.71, 20.56], [-3.87, 4.47, 21.61], [-3.87, 4.47, 23.9], [-5.81, 3.36, 25.33], [-5.81, 5.59, 26.79], [-5.83, 5.58, 29.08], [-5.84, 3.29, 30.01], [-5.81, 7.81, 7.7], [-5.81, -1.13, 8.76], [-5.81, -1.12, 11.04], [-5.81, 7.83, 12.47], [-3.87, 0.0, 13.91], [-7.75, 6.71, 16.19], [-5.81, 7.83, 17.24], [-3.87, 0.0, 20.56], [-5.81, 7.83, 21.61], [-5.81, 7.83, 23.9], [-7.75, 6.71, 25.33], [-5.8, -1.12, 26.76], [-5.82, -1.08, 29.05], [-7.74, 6.74, 30.13], [-7.74, -2.25, 7.7], [-9.68, -1.13, 8.76], [-9.68, -1.12, 11.04], [-7.75, -2.24, 12.47], [-7.75, 0.0, 13.91], [0.0, 0.0, 16.19], [-7.75, -2.24, 17.24], [-7.75, 0.0, 20.56], [-7.75, -2.24, 21.61], [-7.75, -2.24, 23.9], [0.0, 0.0, 25.33], [-9.69, -1.12, 26.74], [-9.72, -1.09, 29.03], [-9.69, -3.3, 30.14], [-9.68, 1.1, 7.7], [-1.93, 5.58, 8.76], [-1.94, 5.59, 11.04], [-9.69, 1.12, 12.47], [-9.69, 3.36, 13.91], [-1.94, 3.36, 16.19], [-9.69, 1.12, 17.24], [-9.69, 3.36, 20.56], [-9.69, 1.12, 21.61], [-9.69, 1.12, 23.9], [-1.94, 3.36, 25.33], [-1.94, 5.59, 26.77], [-1.94, 5.56, 29.06], [-1.97, 3.34, 30.1], [-1.93, 7.81, 7.7], [-3.87, 8.93, 8.76], [-3.87, 8.95, 11.04], [-1.94, 7.83, 12.47], [-1.94, 10.07, 13.91], [-3.87, 6.71, 16.19], [-1.94, 7.83, 17.24], [-1.94, 10.07, 20.56], [-1.94, 7.83, 21.61], [-1.94, 7.83, 23.9], [-3.87, 6.71, 25.33], [-3.87, 8.94, 26.81], [-3.89, 8.98, 29.11], [-3.87, 6.69, 30.12], [-10.11, 6.84, 52.72], [-7.17, 6.36, 52.79], [-1.29, 6.44, 52.07], [-2.26, 8.19, 52.06], [-4.67, 8.54, 51.75], [-9.61, 4.29, 51.29], [-10.66, 5.96, 51.05], [-0.37, 0.66, 50.59], [-9.03, 6.87, 50.35], [-2.46, -0.83, 49.26], [-11.18, 5.38, 49.21], [-0.81, 0.11, 48.72], [-6.31, 7.39, 48.35], [-1.55, 6.58, 47.99], [-3.92, 6.74, 47.81], [-4.89, 8.44, 47.48], [-8.72, 5.41, 46.98], [-3.22, 9.35, 46.94], [-10.77, 3.98, 45.63], [-5.27, 7.91, 45.6], [-9.1, 4.89, 45.1], [-10.06, 6.58, 44.77], [-0.8, 0.1, 44.49], [-7.67, 5.92, 44.21], [-1.53, 6.5, 43.88], [-2.79, 7.95, 43.38], [-9.55, 4.06, 43.34], [-4.84, 6.51, 42.03], [-1.92, 5.98, 41.99], [-3.17, 7.43, 41.5], [-4.13, 9.12, 41.16], [-9.07, 4.88, 40.88], [-1.74, 8.46, 40.61], [-0.76, 0.09, 40.28], [-6.53, 7.13, 39.78], [-3.61, 6.59, 39.74], [-8.59, 5.7, 38.43], [-3.09, 9.63, 38.39], [-9.5, 2.14, 37.9], [-10.46, 3.83, 37.6], [-3.15, 7.34, 37.38], [-5.5, 7.65, 37.03], [-9.06, 4.86, 36.67], [-10.34, 6.29, 36.18], [-7.42, 5.82, 36.12], [-2.81, 8.13, 35.01], [-9.54, 4.28, 34.82], [-10.86, 5.69, 34.34], [-4.79, 6.25, 34.07], [-9.72, 2.05, 33.62], [-9.56, 6.78, 33.33], [-3.42, 7.43, 33.27], [-4.61, 8.69, 32.62], [-1.68, 8.15, 32.66], [-5.59, 1.25, 52.72], [-2.65, 0.77, 52.79], [-8.39, 7.56, 52.07], [-7.43, -0.76, 52.06], [-9.83, -0.41, 51.75], [-5.09, -1.3, 51.29], [-6.14, 0.37, 51.05], [-7.47, 1.78, 50.59], [-4.51, 1.27, 50.35], [-9.56, 0.29, 49.26], [-6.66, -0.21, 49.21], [-7.92, 1.23, 48.72], [-1.79, 1.8, 48.35], [-8.65, 7.7, 47.99], [-9.09, -2.2, 47.81], [-10.05, -0.51, 47.48], [-4.2, -0.18, 46.98], [-8.38, 0.4, 46.94], [-6.25, -1.61, 45.63], [-0.75, 2.32, 45.6], [-4.58, -0.7, 45.1], [-5.54, 0.99, 44.77], [-7.9, 1.22, 44.49], [-3.15, 0.33, 44.21], [-8.64, 7.62, 43.88], [-7.95, -1.0, 43.38], [-5.03, -1.54, 43.34], [-0.32, 0.92, 42.03], [-9.02, 7.1, 41.99], [-8.33, -1.52, 41.5], [-9.29, 0.17, 41.16], [-4.55, -0.71, 40.88], [-6.9, -0.48, 40.61], [-7.86, 1.21, 40.28], [-2.01, 1.54, 39.78], [-8.78, -2.35, 39.74], [-4.07, 0.1, 38.43], [-8.25, 0.69, 38.39], [-6.92, 6.61, 37.9], [-5.94, -1.76, 37.59], [-8.32, -1.62, 37.39], [-0.98, 2.06, 37.02], [-4.53, -0.73, 36.68], [-5.79, 0.72, 36.18], [-2.88, 0.21, 36.13], [-7.91, -0.79, 35.06], [-4.93, -1.25, 34.8], [-6.28, 0.14, 34.34], [-0.26, 0.66, 34.11], [-7.14, 6.59, 33.61], [-5.03, 1.27, 33.3], [-8.54, -1.52, 33.36], [-9.71, -0.28, 32.62], [-6.77, -0.88, 32.73], [-3.01, 5.72, 52.72], [-9.76, 1.89, 52.79], [-3.87, 1.97, 52.07], [-4.84, 3.71, 52.06], [-7.25, 4.07, 51.75], [-2.5, 3.17, 51.29], [-3.56, 4.84, 51.05], [-4.89, 6.25, 50.59], [-1.93, 5.75, 50.35], [-6.98, 4.76, 49.26], [-4.07, 4.26, 49.21], [-5.33, 5.71, 48.72], [-8.89, 2.91, 48.35], [-4.13, 2.11, 47.99], [-6.51, 2.27, 47.81], [-7.47, 3.96, 47.48], [-1.62, 4.29, 46.98], [-5.8, 4.87, 46.94], [-3.67, 2.86, 45.63], [-7.86, 3.44, 45.6], [-2.0, 3.77, 45.1], [-2.96, 5.47, 44.77], [-5.32, 5.7, 44.49], [-10.26, 1.45, 44.21], [-4.12, 2.03, 43.88], [-5.37, 3.47, 43.38], [-2.45, 2.94, 43.34], [-7.42, 2.04, 42.03], [-4.5, 1.5, 41.99], [-5.75, 2.95, 41.5], [-6.71, 4.65, 41.16], [-1.96, 3.76, 40.88], [-4.32, 3.99, 40.61], [-5.28, 5.68, 40.28], [-9.12, 2.66, 39.78], [-6.2, 2.12, 39.74], [-1.48, 4.58, 38.43], [-5.67, 5.16, 38.39], [-2.4, 1.02, 37.9], [-3.36, 2.71, 37.59], [-5.73, 2.87, 37.39], [-8.08, 3.18, 37.02], [-1.95, 3.74, 36.67], [-3.22, 5.18, 36.18], [-10.0, 1.34, 36.12], [-5.35, 3.66, 35.03], [-2.4, 3.19, 34.8], [-3.73, 4.59, 34.35], [-7.37, 1.77, 34.05], [-2.63, 0.89, 33.67], [-2.44, 5.69, 33.33], [-6.01, 3.01, 33.3], [-7.25, 4.26, 32.71], [-4.28, 3.74, 32.67]], "largest_force_eV_per_A": 0.045}, "notes_on_the_results": {"warnings": ["In the slab of SrSb₂O₆, the elements' potentials have shifted from the bulk's by amounts that differ by 0.36 eV, and their mean places its edges."]}, "run_times": ["structure search with the learned potential PET-MAD and D3 (274 atoms): 748 s on 16 vCPUs (AMD EPYC).", "r²SCAN+rVV10 potentials and edges of a bulk crystal in our DFT code, 2 runs (7 to 9 atoms): 5 to 10 s each on 16 vCPUs (AMD EPYC).", "HSE06 band edges of a bulk crystal in our DFT code, 2 runs (7 to 9 atoms): 9 to 10 s each on 16 vCPUs (AMD EPYC).", "r²SCAN+rVV10 relaxation of a slab in our DFT code, 3 runs (112 to 274 atoms): 85 to 1,225 s each on 16 vCPUs (AMD EPYC).", "r²SCAN+rVV10 single point of a slab in our DFT code, 3 runs (112 to 274 atoms): 58 to 324 s each on 16 vCPUs (AMD EPYC)."]}